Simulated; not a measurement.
{"series": "Covers on the 3.11 nm (111) film of Ir (fcc)", "what_changes": "the element on its upper face, at 7.8 atoms per nm²", "about": "These values are gathered from the members' own records, and the series may have further members that aren't given here. A pair of members is compared in the methods that have both. The methods disagree on it if two put it in opposite orders, each by more than any stated margin, and it's otherwise too close to tell if one is within that margin. Signs are counted likewise. A percentage is null where the mean size is within the margin. Agreement between methods doesn't show that they're right.", "quantities": [{"quantity": "the change in the ballistic conductance along [10-1], in % of the bare film's", "methods_and_checks": ["Plane-wave DFT in VASP, for perfect, free-standing cuts through the crystal, relaxed in r²SCAN, and scaled to each other method's lattice. The cover has one atom in every 2 repeats of the bare film, or 7.8 per nm². It's perfectly ordered, so it changes the bands but scatters nothing. Its atoms lie 2.7 Å apart, in rows that are 4.7 Å apart and run at 60° to [10-1] and 30° to [1-21]. PBEsol+SOC has spin–orbit coupling. Sizes are nominal. The ballistic conductance counts the open channels at 300 K, and isn't a resistivity. It hasn't been checked against measurements."], "members": [{"member": "F", "r²SCAN": -15.0, "PBEsol": -15.0, "RPBE": -15.0, "PBEsol+SOC": -18.0}, {"member": "H", "r²SCAN": -15.0, "PBEsol": -14.0, "RPBE": -14.0, "PBEsol+SOC": -18.0}, {"member": "N", "note": "In r²SCAN the cover is unstable to its molecules at this coverage.", "r²SCAN": -16.0, "PBEsol": -16.0, "RPBE": -16.0, "PBEsol+SOC": -20.0}, {"member": "O", "r²SCAN": -19.0, "PBEsol": -18.0, "RPBE": -18.0, "PBEsol+SOC": -21.0}], "agreement": {"margin": 3.0, "all methods": {"on_each_member's_sign": {"agree": 4, "disagree": 0}, "on_each_pair's_order": {"agree": 0, "disagree": 0, "too_close_to_tell": 6}}, "PBEsol against r²SCAN": {"on_each_member's_sign": {"agree": 4, "disagree": 0}, "on_each_pair's_order": {"agree": 1, "disagree": 0, "too_close_to_tell": 5}, "mean_difference": 0.5, "mean_absolute_difference_as_percent_of_the_mean_size": 3.1, "mean_absolute_difference_in_changes_between_members_as_percent_of_their_mean_size": null}, "RPBE against r²SCAN": {"on_each_member's_sign": {"agree": 4, "disagree": 0}, "on_each_pair's_order": {"agree": 1, "disagree": 0, "too_close_to_tell": 5}, "mean_difference": 0.5, "mean_absolute_difference_as_percent_of_the_mean_size": 3.1, "mean_absolute_difference_in_changes_between_members_as_percent_of_their_mean_size": null}, "PBEsol+SOC against r²SCAN": {"on_each_member's_sign": {"agree": 4, "disagree": 0}, "on_each_pair's_order": {"agree": 0, "disagree": 0, "too_close_to_tell": 6}, "mean_difference": -3.0, "mean_absolute_difference_as_percent_of_the_mean_size": 18.5, "mean_absolute_difference_in_changes_between_members_as_percent_of_their_mean_size": null}}}, {"quantity": "the change in the ballistic conductance along [1-21], in % of the bare film's", "methods_and_checks": ["Plane-wave DFT in VASP, for perfect, free-standing cuts through the crystal, relaxed in r²SCAN, and scaled to each other method's lattice. The cover has one atom in every 2 repeats of the bare film, or 7.8 per nm². It's perfectly ordered, so it changes the bands but scatters nothing. Its atoms lie 2.7 Å apart, in rows that are 4.7 Å apart and run at 60° to [10-1] and 30° to [1-21]. PBEsol+SOC has spin–orbit coupling. Sizes are nominal. The ballistic conductance counts the open channels at 300 K, and isn't a resistivity. It hasn't been checked against measurements."], "members": [{"member": "F", "r²SCAN": -10.0, "PBEsol": -9.0, "RPBE": -10.0, "PBEsol+SOC": -11.0}, {"member": "H", "r²SCAN": -10.0, "PBEsol": -10.0, "RPBE": -10.0, "PBEsol+SOC": -12.0}, {"member": "N", "note": "In r²SCAN the cover is unstable to its molecules at this coverage.", "r²SCAN": -12.0, "PBEsol": -11.0, "RPBE": -11.0, "PBEsol+SOC": -14.0}, {"member": "O", "r²SCAN": -13.0, "PBEsol": -12.0, "RPBE": -12.0, "PBEsol+SOC": -14.0}], "agreement": {"margin": 3.0, "all methods": {"on_each_member's_sign": {"agree": 4, "disagree": 0}, "on_each_pair's_order": {"agree": 0, "disagree": 0, "too_close_to_tell": 6}}, "PBEsol against r²SCAN": {"on_each_member's_sign": {"agree": 4, "disagree": 0}, "on_each_pair's_order": {"agree": 0, "disagree": 0, "too_close_to_tell": 6}, "mean_difference": 0.75, "mean_absolute_difference_as_percent_of_the_mean_size": 6.7, "mean_absolute_difference_in_changes_between_members_as_percent_of_their_mean_size": null}, "RPBE against r²SCAN": {"on_each_member's_sign": {"agree": 4, "disagree": 0}, "on_each_pair's_order": {"agree": 0, "disagree": 0, "too_close_to_tell": 6}, "mean_difference": 0.5, "mean_absolute_difference_as_percent_of_the_mean_size": 4.4, "mean_absolute_difference_in_changes_between_members_as_percent_of_their_mean_size": null}, "PBEsol+SOC against r²SCAN": {"on_each_member's_sign": {"agree": 4, "disagree": 0}, "on_each_pair's_order": {"agree": 0, "disagree": 0, "too_close_to_tell": 6}, "mean_difference": -1.5, "mean_absolute_difference_as_percent_of_the_mean_size": 13.3, "mean_absolute_difference_in_changes_between_members_as_percent_of_their_mean_size": null}}}]}